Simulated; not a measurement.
{"film": "amorphous In–Ga–Zn oxide (In:Ga:Zn = 3:1:1)", "defect": "one added F", "series": "Added F atoms in amorphous In–Ga–Zn oxide (In:Ga:Zn = 3:1:1), from site to site", "method": "Plane-wave PAW DFT in our DFT code, at the one k-point (¼, ¼, ¼) and at the film's own fixed lattice. r²SCAN found the structures, with the middle of a smooth cutoff at 330 eV in the searches and then at 540 eV. HSE06, DD-PBE0 and HISS are single points at those structures, at 510 eV. DD-PBE0 has 1/ε∞ = 0.26 of exact exchange, by the film's calculated ε∞, and HISS is a double range-separated hybrid. An even number of electrons was relaxed without spin, and then tested for a lower magnetic state in r²SCAN, but not in the hybrids. \"HSE06, relaxed\" is no single point, but has each structure converged again in HSE06. At each charge DFT relaxed starting structures about the site. Where a first round of those gave a form of the wanted sort, with an even number of electrons, a learned potential proposed more. The lowest form of that sort was taken, which needn't be the lowest in the cell. Where hops were searched, it then settled, step by step, into any lower minimum that it reaches with its charge kept, either over less than 0.2 eV or, if that minimum is no hop away, by a way no higher than its lowest hop. The film wasn't annealed about it. Only the ion F⁻ was searched, between the film's atoms or in the place of an O that it pushes out. The first starts lay within about 3.5 Å of the chosen O, and were followed wherever they relaxed to. A hop moves the defect by over 1.5 Å, or changes which anions are bonded to each other. It keeps its charge all the way, and in r²SCAN has a barrier back of at least 0.15 eV. Ways on which the charge leaves for a band weren't aimed at, and don't count. A move of under 2.5 Å counts only if the ion both loses a metal and gains one. Changing places with an O was hardly searched. A hop may only cross the void that it's in, and leaving that can take several times as much, so the lowest doesn't show how mobile it is. A hop's barrier is r²SCAN's highest saddle over the start, with no zero-point energy or correction for images. Where it has several, those within 0.1 eV of that one were tested too, and some lower ones, as where its prefactor is large. Its rate adds the waiting time over any of them that lengthens the wait by a quarter or more in some method. An untested one may still be the slowest. A rate is along that one way, and counts no time in any minimum but the start. A hop's end may fall further. A single hop may be undone, so these aren't the activation energies of diffusion. Climbing-image nudged elastic bands (NEBs) ran towards the likeliest neighbouring minima. A saddle was sought at each hump, and any that converged was relaxed down both sides, until saddles, or NEBs with no hump, joined the two ends, or a few rounds had run. The lowest hops found are given, with each sort of end in turn. Rates are from harmonic transition-state theory with quantum modes and no thermal expansion, times Skodje and Truhlar's tunnelling factor for a parabolic barrier. A prefactor is one saddle's rate divided by exp(−barrier/kT), so it includes the zero-point energy, which the barrier leaves out. Every method's rate has r²SCAN's prefactor, in which any other mode within 15 cm⁻¹ of zero counts as 15. The modes are the whole cell's, at the lower cutoff. Structures and charges are r²SCAN's. A way that was still unjoined after a few rounds of NEBs was dropped, unless those put it under every joined hop, in which case more were run. In, Ga and Zn count as bonded to O, F or N within 2.65, 2.35 and 2.5 Å, and to Cl within 0.35 more. Two anions are bonded within 2.1 Å, or 2.3 with Cl. A metal's count of O leaves out an added O₂. Its bond to O is broken or made if it passes that length by 0.15 Å on both sides.", "film's_making": "The film is modelled by 8 cubic, periodic and stoichiometric cells of 168 atoms, with no surface and no hydrogen of their own. A learned potential cooled each from a melt, at 10 K/ps from 1,900 to 700 K, at no pressure. r²SCAN relaxed the cells to zero pressure, though a cube keeps a shear stress of about 1 GPa, and aged them: it put a vacancy (neutral, and +2) or a proton at each O, or a hydride beside each metal atom, relaxed, undid that and relaxed again, and kept any form that was over 0.04 eV lower with no O–O or metal–metal bond. A wider search can still find lower ones. A sputtered or ALD film isn't made so, and its structure may differ.", "known_errors": "At 14 sites of seven such defects in two compositions, r²SCAN's search was repeated with about twice the starts and paths. Two, of F and Cl in an O's place, found lower starts and hadn't ended. Of the others' 14 lowest barriers, eight stayed within 0.05 eV, and six fell, by 3 to 23%, so a lower hop is often missed. Converged again in cells four times as large, in r²SCAN at the lower cutoff, 13 barriers moved by 0.06 eV (root mean square; 4% of their mean), and one of them by about 20%. Another, which moves 26 atoms, didn't converge there. At the same structures, 94 r²SCAN barriers, none of them O₂'s, differed in VASP by 0.05 eV (root mean square; 4% of their mean), and the oxide ion's by 9%. Against the RPA at the same structures, 131 barriers of F, Cl, N₂ and the oxide ion differed by 8% in r²SCAN, 4% in HSE06, 5% in DD-PBE0 and 14% in HISS (root mean squares, over their mean of 1.3 eV). These defects' prefactors weren't tested, and nor was the harmonic approximation.", "lab_check": "We know of no measured barrier or rate that is surely this defect's, so these values are unchecked.", "cell": {"atoms": "In42 Ga14 Zn14 O98", "side_Å": 12.91, "film's_density_g/cm³": 6.27}, "site": "cell 7, site 151, an O that was chosen at random, apart from its cell's others", "charges": [{"charge": "−1", "start": {"it_is": "a fluoride ion", "its_anions": [{"atom": "F", "its_metals_(and_how_many_O_each_has)": "Zn at 2.13 Å (4 O), In at 2.21 Å (5 O), Ga at 2.24 Å (5 O)", "Bader_charge_e": -0.81}]}, "search": "21 relaxations at neighbouring places, 22 NEBs and 14 saddles, some of which may be the same", "hops": [{"hop": "F moves to another place", "its_move_Å": 4.92, "its_metals": {"kept": "none", "lost": "InGaZn", "gained": "In2Ga"}, "saddles_on_the_way": 1, "film's_change": {"furthest_move": "F by 4.92 Å", "move_over_0.5_Å": "1 F and 1 O", "bonds_made": "3 In–O"}, "saddle": {"its_unstable_mode_moves_most": "Zn", "its_anions": [{"atom": "F", "its_metals_(and_how_many_O_each_has)": "In at 2.18 Å (5 O), In at 2.37 Å (6 O)", "Bader_charge_e": -0.82}], "moving_O's_metals": "Zn at 1.92 Å (3 O), Zn at 2.02 Å (4 O), Zn at 2.04 Å (5 O), In at 2.18 Å (5 O)", "atoms_within_3.5_Å_of_the_moving_O_xyz": "O 0.00 0.00 0.00; Zn -1.12 -1.33 0.82; Zn 0.44 1.44 1.35; Zn 1.81 -0.89 0.27; In -1.46 0.37 -1.57; F -1.95 1.82 -0.02; O -0.89 -1.72 -1.90; O 1.55 2.34 0.06; O 1.59 0.12 2.35; O -0.04 -2.82 0.39; O 2.02 -1.85 -1.57; O -1.52 -1.18 2.62; O -0.70 2.03 -2.58; Ga 0.50 -3.03 -1.41; O -0.88 2.13 2.60", "imaginary_wavenumber_cm⁻¹": 38}, "end": {"it_is": "a fluoride ion", "its_anions": [{"atom": "F", "its_metals_(and_how_many_O_each_has)": "Ga at 2.22 Å (4 O), In at 2.23 Å (6 O), In at 2.27 Å (6 O)", "Bader_charge_e": -0.81}]}, "end_over_the_start_eV": {"r²SCAN": 0.69, "HSE06": 0.79, "DD-PBE0": 0.8, "HISS": 0.91, "HSE06, relaxed": 0.78}, "barrier_eV": {"r²SCAN": 1.34, "HSE06": 1.34, "DD-PBE0": 1.34, "HISS": 1.32, "HSE06, relaxed": 1.35}, "barrier's_range_across_methods": {"eV": 0.02, "percent_of_their_mean": 2}, "zero-point_change_eV": 0.02, "rates": {"100 °C": {"prefactor_THz": 8.7, "log10_of_the_rate_per_second": {"r²SCAN": -5.1, "HSE06": -5.2, "DD-PBE0": -5.2, "HISS": -5.0, "HSE06, relaxed": -5.2}, "range_in_decades": 0.3}, "250 °C": {"prefactor_THz": 10.0, "log10_of_the_rate_per_second": {"r²SCAN": 0.1, "HSE06": 0.1, "DD-PBE0": 0.1, "HISS": 0.3, "HSE06, relaxed": 0.0}, "range_in_decades": 0.2}, "400 °C": {"prefactor_THz": 11.0, "log10_of_the_rate_per_second": {"r²SCAN": 3.0, "HSE06": 3.0, "DD-PBE0": 3.0, "HISS": 3.1, "HSE06, relaxed": 3.0}, "range_in_decades": 0.2}}}, {"hop": "F moves to another place", "its_move_Å": 4.17, "its_metals": {"kept": "In", "lost": "GaZn", "gained": "In2"}, "saddles_on_the_way": 1, "film's_change": {"furthest_move": "F by 4.17 Å", "move_over_0.5_Å": "1 F and 2 O", "bonds_broken": "3 In–O", "bonds_made": "3 In–O and 1 Ga–O"}, "saddle": {"its_unstable_mode_moves_most": "F", "its_anions": [{"atom": "F", "its_metals_(and_how_many_O_each_has)": "In at 2.10 Å (5 O), In at 2.20 Å (5 O)", "Bader_charge_e": -0.8}], "atoms_within_3.5_Å_of_the_moving_F_xyz": "F 0.00 0.00 0.00; In -1.37 0.19 -1.58; In 1.71 0.46 1.30; O -0.19 1.67 1.76; O -0.25 -1.47 -2.00; O 2.15 -1.37 0.30; O -2.73 0.13 0.37; In -1.64 0.16 2.26; In 0.71 -2.73 -0.59; O -2.10 2.11 -1.70; O -0.98 -1.64 2.93", "imaginary_wavenumber_cm⁻¹": 107}, "end": {"it_is": "a fluoride ion", "its_anions": [{"atom": "F", "its_metals_(and_how_many_O_each_has)": "In at 2.17 Å (5 O), In at 2.33 Å (5 O), In at 2.36 Å (6 O)", "Bader_charge_e": -0.81}]}, "end_over_the_start_eV": {"r²SCAN": 0.04, "HSE06": 0.08, "DD-PBE0": 0.08, "HISS": 0.06, "HSE06, relaxed": 0.07}, "barrier_eV": {"r²SCAN": 1.38, "HSE06": 1.36, "DD-PBE0": 1.36, "HISS": 1.35, "HSE06, relaxed": 1.36}, "barrier's_range_across_methods": {"eV": 0.03, "percent_of_their_mean": 2}, "zero-point_change_eV": 0.04, "rates": {"100 °C": {"prefactor_THz": 0.94, "log10_of_the_rate_per_second": {"r²SCAN": -6.7, "HSE06": -6.5, "DD-PBE0": -6.5, "HISS": -6.3, "HSE06, relaxed": -6.4}, "range_in_decades": 0.4}, "250 °C": {"prefactor_THz": 1.2, "log10_of_the_rate_per_second": {"r²SCAN": -1.2, "HSE06": -1.1, "DD-PBE0": -1.1, "HISS": -0.9, "HSE06, relaxed": -1.0}, "range_in_decades": 0.3}, "400 °C": {"prefactor_THz": 1.3, "log10_of_the_rate_per_second": {"r²SCAN": 1.8, "HSE06": 1.9, "DD-PBE0": 1.9, "HISS": 2.0, "HSE06, relaxed": 1.9}, "range_in_decades": 0.2}}}], "barriers_of_the_other_hops_that_were_found,_in_r²SCAN_at_the_lower_cutoff_eV": [1.38, 1.92, 2.32]}], "note_on_the_runs": "A run of rough relaxations has up to four, with the time of all and the steps of the longest.", "run_times": ["rough r²SCAN relaxations of a search, in our DFT code, 6 runs (169 atoms): 453 to 1,362 s each on 4 vCPUs (AMD EPYC, Intel Xeon).", "rough r²SCAN bands, with their saddles and descents, in our DFT code, 22 runs (169 atoms): 508 to 3,694 s each on 4 vCPUs (AMD EPYC, Intel Xeon).", "r²SCAN saddle search and single point, in our DFT code, 2 runs (169 atoms): 645 to 987 s each on 8 vCPUs (Intel Xeon).", "single points in HSE06, DD-PBE0, HISS, with the search for lower states, in our DFT code, 4 runs (169 atoms): 737 to 1,984 s each on 16 vCPUs (AMD EPYC, Intel Xeon).", "HSE06 saddle search and single point, in our DFT code, 2 runs (169 atoms): 733 to 955 s each on 16 vCPUs (AMD EPYC).", "r²SCAN relaxation and single point, in our DFT code, 2 runs (169 atoms): 241 to 527 s each on 8 vCPUs (AMD EPYC, Intel Xeon).", "HSE06 relaxation and single point, in our DFT code, 2 runs (169 atoms): 384 to 600 s each on 16 vCPUs (AMD EPYC, Intel Xeon).", "the whole cell's rough r²SCAN force constants, by finite differences, in our DFT code, 3 runs (169 atoms): 220 to 240 s each on one H100."]}